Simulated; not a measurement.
{"property": "how strain changes a point defect's energies", "host": "bixbyite Y2O3", "formula": "Y2O3", "defect": "Al on a site of Y paired with Si on a site of Y", "symbol": "Al_Y–Si_Y", "method": "Plane-wave PAW DFT, in a supercell of 160 sites with one k-point away from Γ, Gaussian smearing of 0.01 eV and no symmetry, at 0 K and without vibrations, dispersion or spin–orbit coupling. Each charge starts from its own lowest site, structure and spin, which a search of many sites, rebonded shapes and random moves had found in r²SCAN and HSE06, without strain and with an older build. HSE06 relaxed the atoms to 0.005 eV/Å without strain, and to 0.01 at each strain of the series. DD-r²SCAN and r²SCAN each moved the atoms again, without strain. Each method has its own lattice and elastic constants, and its cutoff's middle is 510 eV in HSE06, 570 eV in DD-r²SCAN and 570 eV in r²SCAN. DD-r²SCAN is a dielectric-dependent global hybrid on r²SCAN, whose 26.7% of exact exchange is the inverse of r²SCAN's optical permittivity. Each relaxed cell was searched for lower electronic states. A strained one starts from the unstrained structure and magnetic order, so another form may come lower under strain. Dipoles come from the stress less the perfect supercell's, averaged over the defect's own symmetry. Charged formation energies have Kumagai and Oba's correction, with r²SCAN's static permittivity and its slope in the strain. Their dipoles take the band edge's own slope, in place of the program's estimated offset.", "known_error": "Against measurements, and as a share of their mean size, HSE06 missed the volumes of 12 dopants in Si, Ge, GaAs and diamond by 20% on average, the pressure shifts of 16 levels in Si, Ge, GaAs and InP by 19%, and the traceless dipoles of 6 defects in Si and diamond by 26%, with every clear sign right. Most of those levels' shifts are largely the band's own. No other host was checked, and so no oxide or nitride.", "definitions": "Strain and stress are positive in tension. The conventional cell's a lies along x and its b in the plane of x and y, and tensors are listed as xx, yy, zz, yz, xz and xy. The elastic dipole is minus the formation energy's slope in the strain, with the atoms' chemical potentials fixed. The relaxation volume is that energy's slope in the pressure, where 1 Å³ is 6.24 meV/GPa. It's the crystal's change of volume at a fixed number of sites. An atom's listed neighbours are only its nearest, and may leave out bonds that are over about a tenth longer. A charged defect's values depend on where its electrons go, and have the Fermi level tied to the valence band's top unless they name the conduction band. Where a strain splits either edge, dipoles and slopes take its mean, while the series takes the highest valence state and the lowest conduction one. Under biaxial strain the crystal is a film on the named plane with a free face, and under uniaxial stress a bar along the named direction with free sides, both by linear elasticity. Slopes are for the printed orientation under each equivalent plane or direction. The series takes at each sign the one that lowers the energy most, as if the defect could turn. Each charge is oriented and turned by itself, so the difference of two charges' printed slopes needn't be a level's. The values hold only for the printed form and its copies under the host's symmetry. Any form on an unlike site or along an unlike bond wasn't strained, though it can lie close in energy and have slopes of the other sign.", "notes": ["By the search it can also take the charge -2, +2 and +3, at which it wasn't strained."], "host_crystal": {"space_group": "Ia-3", "a_b_c_Å": {"HSE06": [10.587, 10.587, 10.587], "DD-r²SCAN": [10.566, 10.566, 10.566], "r²SCAN": [10.609, 10.609, 10.609]}, "volume_per_atom_Å3": {"HSE06": 14.83, "DD-r²SCAN": 14.75, "r²SCAN": 14.93}, "bulk_modulus_GPa": {"HSE06": 149, "DD-r²SCAN": 156, "r²SCAN": 149}, "elastic_constants_in_HSE06_GPa": {"C11": 226, "C12": 110, "C44": 76}, "band_gap_eV": {"HSE06": 5.69, "DD-r²SCAN": 6.87, "r²SCAN": 4.67}, "gap_under_pressure_meV_per_GPa": {"HSE06": 28.9, "DD-r²SCAN": 29.2, "r²SCAN": 27.2}, "dipole_to_add_per_unit_charge_for_the_conduction_band_in_HSE06_eV": [4.3, 4.3, 4.3, 0.0, 0.0, 0.0]}, "states": [{"charge": 1, "net_spin_μB": 0, "structure_in_HSE06": {"point_group_within_0.1_Å": "1", "in_words": "One Al has 5 O at 1.84 to 2.06 Å, and lies 0.43 Å from a site of Y, which in the perfect crystal has 6 neighbours at a mean 2.28 Å. One Si has 4 O at 1.65 to 1.69 Å, and lies 0.43 Å from a site of Y, which in the perfect crystal has 6 neighbours at a mean 2.28 Å. The host's other largest moves are O by 0.88 Å, O by 0.80 Å, O by 0.63 Å and O by 0.46 Å.", "nearest_atoms_Å": ["Al -1.51 -1.43 0.17", "Si 1.51 1.43 -0.17", "O 0.83 0.45 -1.31", "O 2.56 2.46 -0.98", "O 0.61 2.40 0.87", "O 2.48 0.43 0.79", "O -2.72 -2.27 1.26", "O -0.66 -0.28 1.33", "O -2.07 -2.59 -1.33", "O -2.39 -0.01 -0.90", "O -0.02 -2.72 0.78", "O -0.37 2.95 -1.86"]}, "Bader_charges_and_volumes_in_HSE06": "Al +2.56 e and 4.0 Å³; Si +3.27 e and 3.1 Å³; the perfect host's O -1.49 e and 16.2 Å³; the perfect host's Y +2.23 e and 12.8 Å³", "elastic_dipole_eV": {"HSE06": [-26.0, -18.0, -26.3, -3.0, -4.0, 4.2], "DD-r²SCAN": [-28.2, -19.9, -28.6, -3.2, -4.1, 4.6], "r²SCAN": [-26.6, -18.8, -27.0, -3.0, -3.8, 4.4]}, "relaxation_volume_Å3": {"HSE06": -25.2, "DD-r²SCAN": -26.2, "r²SCAN": -26.0}, "relaxation_volume_with_the_Fermi_level_at_the_conduction_band_Å3": {"HSE06": -20.6, "DD-r²SCAN": -21.6, "r²SCAN": -21.6}, "slopes_of_the_formation_energy": {"meV_per_%_of_biaxial_strain": {"(0 0 1)": {"HSE06": 183, "DD-r²SCAN": 195, "r²SCAN": 182}, "(0 1 0)": {"HSE06": 347, "DD-r²SCAN": 370, "r²SCAN": 348}, "(1 0 0)": {"HSE06": 189, "DD-r²SCAN": 204, "r²SCAN": 190}}, "meV_per_%_of_strain_under_uniaxial_stress": {"[1 1 0]": {"HSE06": 23, "DD-r²SCAN": 24, "r²SCAN": 21}, "[1 -1 0]": {"HSE06": 124, "DD-r²SCAN": 134, "r²SCAN": 126}, "[1 0 -1]": {"HSE06": 92, "DD-r²SCAN": 101, "r²SCAN": 95}, "[1 0 1]": {"HSE06": 187, "DD-r²SCAN": 198, "r²SCAN": 185}, "[0 1 -1]": {"HSE06": 40, "DD-r²SCAN": 45, "r²SCAN": 40}, "[0 1 1]": {"HSE06": 111, "DD-r²SCAN": 120, "r²SCAN": 112}}}}, {"charge": -1, "net_spin_μB": 0, "structure_in_HSE06": {"point_group_within_0.1_Å": "1", "in_words": "One Si has 3 O at 1.73 to 1.81 Å, and lies 0.57 Å from a site of Y, which in the perfect crystal has 6 neighbours at a mean 2.28 Å. One Al has 4 O at 1.78 to 1.88 Å, and lies 0.40 Å from a site of Y, which in the perfect crystal has 6 neighbours at a mean 2.28 Å. The host's other largest moves are O by 0.90 Å, O by 0.61 Å, O by 0.56 Å and O by 0.54 Å.", "nearest_atoms_Å": ["Si -1.23 1.50 -0.25", "Al 1.23 -1.50 0.25", "O -0.72 0.28 -1.35", "O 0.64 -0.49 1.59", "O -2.68 2.17 -1.08", "O 2.40 -2.61 1.10", "O -0.11 2.74 -0.94", "O 2.30 -0.42 -0.80", "O 0.26 -2.61 -0.93", "O -2.89 2.86 2.06"]}, "Bader_charges_and_volumes_in_HSE06": "Si +1.77 e and 16.1 Å³; Al +2.55 e and 3.8 Å³", "elastic_dipole_eV": {"HSE06": [-6.8, -6.2, -8.8, -2.9, -1.3, -0.8], "DD-r²SCAN": [-7.8, -7.3, -10.5, -3.0, -1.5, -0.7], "r²SCAN": [-7.4, -6.8, -9.8, -2.8, -1.3, -0.8]}, "relaxation_volume_Å3": {"HSE06": -7.8, "DD-r²SCAN": -8.7, "r²SCAN": -8.6}, "relaxation_volume_with_the_Fermi_level_at_the_conduction_band_Å3": {"HSE06": -12.4, "DD-r²SCAN": -13.4, "r²SCAN": -13.0}, "slopes_of_the_formation_energy": {"meV_per_%_of_biaxial_strain": {"(0 0 1)": {"HSE06": 44, "DD-r²SCAN": 46, "r²SCAN": 43}, "(0 1 0)": {"HSE06": 96, "DD-r²SCAN": 111, "r²SCAN": 104}, "(1 0 0)": {"HSE06": 83, "DD-r²SCAN": 100, "r²SCAN": 91}}, "meV_per_%_of_strain_under_uniaxial_stress": {"[1 1 0]": {"HSE06": 27, "DD-r²SCAN": 27, "r²SCAN": 27}, "[1 -1 0]": {"HSE06": 8, "DD-r²SCAN": 10, "r²SCAN": 8}, "[1 0 -1]": {"HSE06": 23, "DD-r²SCAN": 27, "r²SCAN": 26}, "[1 0 1]": {"HSE06": 54, "DD-r²SCAN": 63, "r²SCAN": 58}, "[0 1 -1]": {"HSE06": -2, "DD-r²SCAN": 4, "r²SCAN": 3}, "[0 1 1]": {"HSE06": 68, "DD-r²SCAN": 76, "r²SCAN": 70}}}}], "levels": [{"transition": "(+1/-1)", "notes": ["These charges' lowest forms are different centres, on unlike sites, along unlike axes or with their parts exchanged. So this level and its shifts hold only if the defect can move from one to the other."], "above_the_valence_band_eV": {"HSE06": 4.82, "DD-r²SCAN": 5.66, "r²SCAN": 4.06}, "growth_of_its_distance_from_the_valence_band_meV_per_GPa": {"HSE06": 54, "DD-r²SCAN": 55, "r²SCAN": 54}, "growth_of_its_distance_from_the_conduction_band_meV_per_GPa": {"HSE06": -25, "DD-r²SCAN": -25, "r²SCAN": -27}}], "agreement_of_the_methods": "Each of the defect's volumes and slopes has 3 methods. Of the 23 that aren't close to zero, they agree on every sign, and their range is a median 7% of the largest size. They agree on the order of the charges' volumes.", "series_in_HSE06": {"hydrostatic_pressure": {"volume_change_%": [-1.5, 0.0, 1.5], "pressure_GPa": [2.31, 0.0, -2.16], "band_gap_eV": [5.75, 5.685, 5.621], "charge_+1": {"change_in_formation_energy_meV": [-364, 0, 335], "the_same_at_the_conduction_band_meV": [-299, 0, 271], "mean_distance_from_Al_to_its_4_nearest_O_Å": [1.906, 1.911, 1.914], "mean_distance_from_Si_to_its_4_nearest_O_Å": [1.673, 1.675, 1.678]}, "charge_-1": {"change_in_formation_energy_meV": [-123, 0, 99], "mean_distance_from_Si_to_its_3_nearest_O_Å": [1.777, 1.779, 1.781], "mean_distance_from_Al_to_its_4_nearest_O_Å": [1.828, 1.834, 1.841]}, "(+1/-1)_between_different_centres_above_the_valence_band_eV": [4.937, 4.817, 4.699]}, "biaxial_strain_on_(0 0 1)_unless_another_is_named": {"strain_%": [-2.0, -1.0, 0.0, 1.0, 2.0], "stress_GPa": [-4.82, -2.34, 0.0, 2.22, 4.31], "volume_change_per_unit_strain": 1.02, "band_gap_eV": [5.732, 5.714, 5.685, 5.617, 5.537], "rise_of_the_valence_top_beyond_its_mean_slope_meV": [33, 13, 0, 23, 56], "charge_+1": {"plane": ["(0 1 0)", "(0 1 0)", null, "(0 0 1)", "(0 0 1)"], "change_in_formation_energy_meV": [-696, -342, 0, 191, 366], "the_same_at_the_conduction_band_meV": [-650, -313, 0, 123, 218], "mean_distance_from_Al_to_its_4_nearest_O_Å": [1.907, 1.91, 1.911, 1.914, 1.92], "mean_distance_from_Si_to_its_4_nearest_O_Å": [1.67, 1.673, 1.675, 1.676, 1.676]}, "charge_-1": {"plane": ["(0 1 0)", "(0 1 0)", null, "(0 0 1)", "(0 0 1)"], "change_in_formation_energy_meV": [-310, -130, 0, 11, -10], "mean_distance_from_Si_to_its_3_nearest_O_Å": [1.775, 1.777, 1.779, 1.78, 1.781], "mean_distance_from_Al_to_its_4_nearest_O_Å": [1.822, 1.828, 1.834, 1.835, 1.835]}, "(+1/-1)_between_different_centres_above_the_valence_band_eV": [5.01, 4.923, 4.817, 4.727, 4.629]}, "uniaxial_stress_along_[1 1 0]_unless_another_is_named": {"strain_%": [-1.0, 0.0, 1.0], "stress_GPa": [-1.86, 0.0, 1.8], "volume_change_per_unit_strain": 0.41, "band_gap_eV": [5.696, 5.685, 5.658], "rise_of_the_valence_top_beyond_its_mean_slope_meV": [5, 0, 8], "charge_+1": {"direction": ["[1 0 1]", null, "[1 1 0]"], "change_in_formation_energy_meV": [-184, 0, 26], "the_same_at_the_conduction_band_meV": [-173, 0, -1], "mean_distance_from_Al_to_its_4_nearest_O_Å": [1.91, 1.911, 1.916], "mean_distance_from_Si_to_its_4_nearest_O_Å": [1.674, 1.675, 1.675]}, "charge_-1": {"direction": ["[0 1 1]", null, "[0 1 -1]"], "change_in_formation_energy_meV": [-82, 0, -17], "mean_distance_from_Si_to_its_3_nearest_O_Å": [1.776, 1.779, 1.778], "mean_distance_from_Al_to_its_4_nearest_O_Å": [1.831, 1.834, 1.836]}, "(+1/-1)_between_different_centres_above_the_valence_band_eV": [4.868, 4.817, 4.795]}}, "run_times": ["HSE06 relaxation and search for lower states of the perfect supercell, in the DFT code (160 atoms): 39 s on one H200.", "HSE06 relaxation and search for lower states, in the DFT code, 2 runs (160 atoms): 40 to 46 s each on one H100.", "HSE06 relaxations and searches for lower states under strain of the perfect supercell, in the DFT code, 5 runs (160 atoms): 62 to 116 s each on one H200.", "HSE06 relaxations and searches for lower states under strain of the perfect supercell, in the DFT code, 2 runs (160 atoms): 76 to 123 s each on one H100.", "HSE06 relaxations and searches for lower states under strain, in the DFT code, 2 runs (160 atoms): 269 to 276 s each on one H100.", "DD-r²SCAN relaxation and search for lower states of the perfect supercell, in the DFT code (160 atoms): 51 s on one H200.", "DD-r²SCAN relaxation and search for lower states, in the DFT code, 2 runs (160 atoms): 57 to 64 s each on one H100.", "r²SCAN relaxation and search for lower states of the perfect supercell, in the DFT code (160 atoms): 117 s on 16 vCPUs (AMD EPYC).", "r²SCAN relaxation and search for lower states, in the DFT code, 2 runs (160 atoms): 281 to 488 s each on 16 vCPUs (AMD EPYC 9755, Intel Xeon 6975P-C)."]}